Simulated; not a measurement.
{"reaction": "Hf(CH3O)4 + H → Hf(CH3O)3(HCHO) + H2", "what": "Abstraction in the gas: H takes H from C.", "about": "One reaction of two uncharged molecules in the gas. The first is a precursor for atomic layer or chemical vapour deposition, a fragment of one or the product of its earlier exchanges, and the other a co-reactant, etchant, by-product or radical that it may meet. Such reactions run where doses overlap, and are only analogues of those on a surface. The reaction was listed by rule, so the same pair may react faster in another way, and its molecules may never have been made. Each is taken as a monomer, though some, such as BH3 and many of Al's, dimerise. Formulas show which atoms are joined, and no multiple bonds.", "method": {"program": "PySCF 2.15.1, in Gaussian basis sets with density fitting. Elements beyond Kr have scalar-relativistic core potentials, and lighter ones no relativity.", "search": "The learned potential OrbMol-v2 searched each molecule's shapes, conformers and spins. It sought the path from random guesses with the bonds half made, and by drawing the free molecules together, and followed each saddle down on both sides. Isomers of one complex are taken to interconvert freely.", "structures": "The lowest few forms of each molecule and the lowest path's saddles were relaxed in ωB97X-D3(BJ), in def2-TZVP with def2-SVP on C and H. So were that path's intermediates, and the reactants' complex and the deepest one where the potential binds them by over 34 kJ/mol, in one whole spin. That functional also gave the harmonic vibrations (by finite differences), the dipoles, the Mayer bond orders and the Hirshfeld charges, whose free atoms are spherical, spin-restricted Hartree–Fock ones.", "energies": "Single points on those structures in def2-TZVPD, with no counterpoise correction. ωB97M-V is the main method, and each molecule has the spin that is lowest in it. Open shells are unrestricted, and so is a singlet saddle, pair's complex or molecule with a partly filled d shell, where ωB97X-D3(BJ) finds that lower. Those states were tested for stability only in that functional, from which the others start. The d⁰ molecules of Cr, Ru and Os were tested too, unless a doubt says otherwise, but are taken as open shells only where all four functionals prefer that by 8 kJ/mol or more, since exact exchange favours it. Other singlet molecules are restricted and untested. r²SCAN has no exact exchange, and usually puts barriers too low. Spin–orbit coupling is left out, but for the levels of free O, OH and halogen atoms, which are from separate first-order PBE0 runs in our DFT code.", "thermal_terms": "Ideal gases at 1 bar, of rigid rotors with unscaled harmonic vibrations, each in one conformer. The entropy of modes under about 100 cm⁻¹ is damped by Grimme's formula. All the methods share these terms.", "rates": "Transition-state theory from the free reactants over each saddle, with Eckart's tunnelling. That is in series with their meeting, as hard spheres 5 Å across, and with the products' parting, by detailed balance with such a meeting (or for a single product, with its falling apart at kT/h). They're forward rates, in the limit of high pressure, with any complex in a steady state. An error of 10 kJ/mol changes one eightfold at 300 °C. The shared entropies' error can be tenfold too, and isn't in the spread."}, "known_errors": ["Against measurements on small molecules, ωB97M-V missed three of our five marks. Its reaction enthalpies are off by 7 kJ/mol on average (8%) in 27 cases with no transition metal, which passed, and by 20 (24%) in 14 with one, which missed. Its 16 rates of abstraction are off threefold on average, which passed. Its 12 other rates are off twentyfold, and their changes between like cases by 106%, which missed. The worst are its only two of transition metals: Ti(NMe2)4 with NH3 is ten million times too slow, for no known reason, and Fe(CO)4 with H2, which changes spin, 20,000 times too fast. Its 20 activation energies are off by 7 kJ/mol (42%), which missed. In that order CCSD(T), which lacks that Ti case, is off by 6%, 16%, elevenfold, eightfold and 21%. Four more cases have no calculated rate. Nearly all the rates are of silanes and germanes, and none is of Mo, W, Ru, Rh or Ir, nor of an exchange between centres, a silylation, an addition to an oxo or a transfer of O.", "In 47 random cases with a rate, most of them small, a separate search from other random starts gave one over ten times higher in 1 (2%), by 300,000 times, and over ten times lower in 2.", "DFT refines only the potential's lowest saddle for a stage, unless that fails. "], "molecules": {"Hf(CH3O)4": {"spin": "singlet", "reacting_bonds": ["C–H 1.10 Å, order 0.98"], "charges_e": ["Hf +0.88", "C -0.03"], "dipole_D": 0.02, "symmetry_number": 12}, "H": {"spin": "doublet", "dipole_D": 0.0, "symmetry_number": 1}, "Hf(CH3O)3(HCHO)": {"spin": "doublet", "charges_e": ["Hf +0.89"], "dipole_D": 1.38, "symmetry_number": 1}, "H2": {"spin": "singlet", "reacting_bonds": ["H–H 0.76 Å, order 1.00"], "dipole_D": 0.0, "symmetry_number": 2}}, "reaction_enthalpy_at_298_K_kJ_mol": {"ωB97M-V": -38.9, "PW6B95-D3(BJ)": -43.4, "PBE0-D3(BJ)": -37.2, "r²SCAN-D4": -55.8, "range": "18.6 kJ/mol, 42% of their mean size", "signs": "agree"}, "of_which_zero_point_kJ_mol": -12.1, "reaction_entropy_at_298_K_J_mol_K": 53.4, "ωB97M-V_reaction_free_energy_at_1_bar_kJ_mol": {"100 °C": -59.1, "200 °C": -65.0, "300 °C": -71.1, "400 °C": -77.4}, "paths": [{"whole_spin": "doublet", "tries": 224, "path": "The lowest found. A lower one may exist.", "stages": [{"saddle_between": "the reactants' complex and the products' complex, by descents on the potential, whose saddle is like this one", "imaginary_mode_cm-1": "1330i", "enthalpy_over_the_free_reactants_at_298_K_kJ_mol": {"ωB97M-V": 20.3, "PW6B95-D3(BJ)": 10.7, "PBE0-D3(BJ)": 6.2, "r²SCAN-D4": -10.1, "range": "30.4 kJ/mol, 257% of their mean size", "signs": "differ"}, "of_which_zero_point_kJ_mol": -6.2, "entropy_at_298_K_J_mol_K": -71.6, "parting": ["C–H 1.31 Å, order 0.56"], "forming": ["H–H 1.00 Å, order 0.43"], "charge_on_the_first_reactants_atoms_e": 0.05, "spin_on_them": 0.54, "structure_Å": "Hf 0.00 0.00 0.00; C 0.87 -2.15 -2.37; H 0.15 -2.15 -3.20; H 0.92 -3.17 -1.95; H 1.87 -1.90 -2.78; O 0.50 -1.23 -1.39; C -2.77 1.62 -0.88; H -3.59 1.43 -0.17; H -3.10 1.28 -1.88; H -2.58 2.70 -0.93; O -1.61 0.93 -0.49; C 2.46 2.18 0.49; H 2.11 3.21 0.33; H 3.29 1.99 -0.22; H 2.86 2.11 1.51; O 1.43 1.26 0.30; C -0.41 -1.99 2.57; H 0.26 -1.85 3.44; H 0.03 -3.10 2.04; H -1.44 -2.24 2.87; O -0.33 -1.00 1.65; H 0.38 -3.89 1.54"}]}], "rates": {"°C": [100, 200, 300, 400], "log10_rate_constant_cm3_per_molecule_and_s": {"ωB97M-V": [-12.5, -11.9, -11.4, -11.1], "PW6B95-D3(BJ)": [-11.2, -10.8, -10.6, -10.4], "PBE0-D3(BJ)": [-10.6, -10.4, -10.2, -10.0], "r²SCAN-D4": [-9.0, -9.0, -9.0, -9.0], "range": [3.5, 2.9, 2.4, 2.1]}, "ωB97M-V_log10_chance_per_collision": [-3.8, -3.3, -2.9, -2.6], "ωB97M-V_limited_at_300_°C_by": "a saddle", "ωB97M-V_tunnelling_factor_at_the_highest_saddle": [3.2, 2.0, 1.6, 1.4]}, "run_times": ["search over shapes, conformers and spins, with the learned potential OrbMol-v2, 3 runs (2 to 21 atoms): 12 to 87 s each on 4 vCPUs (AMD EPYC, Intel Xeon).", "ωB97X-D3(BJ) relaxations and vibrations, and single points in four functionals, in PySCF, 2 runs (20 to 21 atoms): 1,650 to 3,802 s each on 8 vCPUs (AMD EPYC, Intel Xeon).", "ωB97X-D3(BJ) relaxations and vibrations, and single points in four functionals, in PySCF, 2 runs (1 to 2 atoms): 3 to 8 s each on 4 vCPUs (AMD EPYC).", "search for a reaction's path, with the learned potential OrbMol-v2, 2 runs (22 atoms): 577 to 644 s each on 16 vCPUs (AMD EPYC).", "ωB97X-D3(BJ) saddle search and vibrations, and single points in four functionals, in PySCF (22 atoms): 2,603 s on 8 vCPUs (AMD EPYC)."]}